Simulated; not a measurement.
{"formula": "LaNi8P5", "space_group": "Pmmn", "property": "Bader charges", "method": {"name": "r²SCAN, with Bader's analysis of the density", "program": "our DFT code", "known_error": "In our tests on over 100 crystals, our DFT code's and VASP's mean charges of an element differed by 0.01 e in the median, and by about 0.3 e at most, in perchlorates, where our DFT code's match a calculation with all the electrons."}, "notes": ["Sites are numbered by element in the order of the structure's list, and are given only where an element's atoms differ by 0.05 e or more.", "A Bader charge is not an oxidation state: in a salt it's usually smaller, and in an alloy it also counts how the atoms share the space.", "Our own script averages the atoms' charges, and gives any maximum of the density on a bond between two like atoms of a non-metal or metalloid to those atoms.", "Electrons between the atoms, as in an electride, count as an atom's unless the density has a maximum there."], "structure": {"origin_choice": 2, "cell": {"a": 3.628, "b": 10.36, "c": 9.374}, "sites": [["La", "2a", 0.25, 0.25, 0.1726], ["Ni", "2a", 0.25, 0.25, 0.8361], ["Ni", "2b", 0.25, 0.75, 0.5406], ["Ni", "4e", 0.25, 0.0093, 0.8925], ["Ni", "4e", 0.25, 0.079, 0.4735], ["Ni", "4e", 0.25, 0.608, 0.3018], ["P", "2a", 0.25, 0.25, 0.6068], ["P", "4e", 0.25, 0.5594, 0.6675], ["P", "4e", 0.25, 0.6336, 0.0653]], "relaxed_in": "r²SCAN", "starting_structure": "a guess, made by putting other elements into another crystal's structure, and relaxing or resizing it with learned potentials"}, "values": {"mean_charges_e": {"La": 1.54, "Ni": 0.15, "P": -0.56}, "charges_of_unlike_sites_e": {"Ni1": 0.13, "Ni2": 0.12, "Ni3": 0.1, "Ni4": 0.09, "Ni5": 0.3, "P1": -0.4, "P2": -0.65, "P3": -0.54}, "mean_basin_volumes_Å3": {"La": 19.8, "Ni": 10.5, "P": 14.5}}, "ground_state": {"method": "r²SCAN", "program": "our DFT code", "energy_above_hull_meV_per_atom": 33, "magnetic_order": "none"}, "run_times": {"this_property": ["Our DFT code, r²SCAN single point with Bader charges (28 atoms, 264 k-points): 83 s on 16 vCPUs (Intel Xeon)."]}}